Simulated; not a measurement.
{"formula": "Sr5Ga2As", "space_group": "I4/mcm", "property": "Bader charges", "method": {"name": "r²SCAN, with Bader's analysis of the density", "program": "our DFT code", "known_error": "In our tests on over 100 crystals, our DFT code's and VASP's mean charges of an element differed by 0.01 e in the median, and by about 0.3 e at most, in perchlorates, where our DFT code's match a calculation with all the electrons."}, "notes": ["A Bader charge is not an oxidation state: in a salt it's usually smaller, and in an alloy it also counts how the atoms share the space.", "Our own script averages the atoms' charges, and gives any maximum of the density on a bond between two like atoms of a non-metal or metalloid to those atoms.", "Electrons between the atoms, as in an electride, count as an atom's unless the density has a maximum there."], "caution": "The crystal's structure or ground state is in some doubt; see the notes after the results.", "values": {"mean_charges_e": {"Sr": 1.21, "Ga": -1.8, "As": -2.22}, "mean_basin_volumes_Å3": {"Sr": 24.3, "Ga": 42.5, "As": 53.0}, "electrons_outside_the_atoms_per_formula_unit": 0.24}, "structure": {"cell": {"a": 8.319, "c": 15.328}, "sites": [["Sr", "4c", 0, 0, 0], ["Sr", "16l", 0.1763, 0.6763, 0.1449], ["Ga", "8h", 0.3925, 0.8925, 0], ["As", "4a", 0, 0, 0.25]], "relaxed_in": "r²SCAN", "starting_structure": "a guess, made by putting other elements into a known structure and scaling its cell"}, "ground_state": {"method": "r²SCAN", "program": "our DFT code", "energy_above_hull_meV_per_atom": 53, "magnetic_order": "ferromagnetic", "kind_of_order_is_decided_in_this_method": false}, "notes_on_the_results": {"notes": ["The density has maxima away from the nuclei, whose 0.24 electrons per formula unit belong to no atom.", "The basins leave out 2% of the cell, where the density is under 0.001 electrons per bohr³ or belongs to no atom.", "The remaining notes are on the crystal's structure and ground state.", "The magnetic order is undecided, since the lowest states are too close to rank with confidence. DFT often gives a metal weak moments that the real one lacks, so this one's may not be real."]}, "run_times": {"this_property": ["Our DFT code, r²SCAN single point with Bader charges (16 atoms, 200 k-points, spin-polarised): 60 s on 16 vCPUs (Intel Xeon)."]}}